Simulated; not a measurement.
{"formula": "K2PtIn2O6", "space_group": "C2/m", "property": "orbital make-up of the electronic states", "method": {"name": "r²SCAN, with Löwdin's projections of the states", "program": "our DFT code", "known_error": "In our tests on 61 crystals, our DFT code and VASP agreed within 0.05 eV on a centre and 1 point on a share nine times in ten, but another choice of orbitals often changes a share by 10 to 60% of itself, and typically moves a centre by 0.1 eV, or by 0.3 for an early metal's d and 0.7 for a metal's p."}, "notes": ["Our DFT code projects the states on free atoms' orbitals, made orthogonal by Löwdin's method, and our own script averages over energy, so counts and shares are approximate.", "A shell's centre is the mean energy of the middle 80% of its filled states, over all its element's atoms, and its marks are the means around their 10% and 90% points. Its count includes its share of the bonds, so a formally empty shell has one too.", "What a shell has below the lowest energy that is counted, as in the 2s bands of N, O and F, is left out, so its count can be short.", "Energies are from the valence-band top, and states are counted down to −12 eV, or −17 for K 3p and In 5s. A shell may have gaps between its marks, so its centre is a mean and needn't be a level. Weight in a distant band can pull a mark far out, and the centre too.", "The shares of the highest filled and the lowest empty state are means over any states that are degenerate with them. Those within 0.3 eV can differ, since a flatter band nearby can outweigh that state.", "The rest of the states lies in shells that aren't named, such as most elements' outer s, or in no orbital, as between the atoms. At the lowest empty state it is so large that the named shells are a poor description. Most metals' empty p shells aren't projected on, so their neighbours' counts and shares take in part of that weight.", "These states are calculated without spin–orbit coupling, which would split In 5p and Pt 5d.", "The remaining notes are on the crystal's structure and ground state.", "In our tests on compounds of Rh, Ir, Pd, Pt or Au with oxygen or a halogen, the gap in r²SCAN was typically 30 to 50% narrower than HSE06's, which may itself be too wide."], "structure": {"cell": {"a": 5.621, "b": 9.612, "c": 6.424, "beta": 106.52}, "sites": [["K", "4g", 0, 0.1664, 0], ["Pt", "2c", 0, 0, 0.5], ["In", "4h", 0, 0.335, 0.5], ["O", "4i", 0.2536, 0, 0.3273], ["O", "8j", 0.2121, 0.1576, 0.6732]], "relaxed_in": "r²SCAN", "starting_structure": "a guess, made by putting other elements into another crystal's structure, and relaxing or resizing it with learned potentials"}, "values": {"filled_shells": {"K 3p": {"electrons_per_atom": 5.9, "centre_eV": -12.86, "lower_mark_eV": -13.3, "upper_mark_eV": -12.6}, "Pt 5d": {"electrons_per_atom": 7.6, "centre_eV": -3.2, "lower_mark_eV": -5.7, "upper_mark_eV": -0.3}, "In 5s": {"electrons_per_atom": 0.6, "centre_eV": -4.82, "lower_mark_eV": -6.2, "upper_mark_eV": -1.5}, "In 5p": {"electrons_per_atom": 0.7, "centre_eV": -3.55, "lower_mark_eV": -5.5, "upper_mark_eV": -1.0}, "O 2p": {"electrons_per_atom": 5.0, "centre_eV": -2.76, "lower_mark_eV": -5.4, "upper_mark_eV": -0.9}}, "shares_within_0.3_eV_of_the_valence_band_top_percent": {"O 2p": 53, "Pt 5d": 42, "In 5p": 2, "the rest": 3}, "shares_within_0.3_eV_of_the_conduction_band_bottom_percent": {"Pt 5d": 38, "O 2p": 32, "In 5p": 7, "In 5s": 2, "the rest": 20}, "shares_of_the_highest_filled_state_percent": {"O 2p": 59, "Pt 5d": 38, "the rest": 2}, "shares_of_the_lowest_empty_state_percent": {"In 5s": 15, "O 2p": 11, "Pt 5d": 2, "the rest": 71}}, "ground_state": {"method": "r²SCAN", "program": "our DFT code", "energy_above_hull_meV_per_atom": 0, "magnetic_order": "none"}, "notes_on_the_results": {"notes": ["The highest energy at which K 3p holds most of the states is −12.55 eV, with no empty range between that and the next filled states."]}, "run_times": {"this_property": ["Our DFT code, r²SCAN single point with density of states (11 atoms, 144 k-points, 1,296-point k-mesh for the density of states): 13 s on 16 vCPUs (AMD EPYC)."]}}